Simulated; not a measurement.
{"formula": "ThPo2Br2", "space_group": "C2/m", "property": "phonon spectrum", "method": {"name": "harmonic phonons by finite displacements in r²SCAN+rVV10", "program": "The DFT code for the forces and phonopy 4.13 for the interpolation, with our own scripts for the force constants and sums", "known_error": "In our tests on crystals that r²SCAN makes metals without moments, the entropy at 298 K was typically 2% from the measured one and at worst 13% too low (13 crystals), the highest optical frequency at Γ, without any longitudinal shift, typically 4% and at worst 14% (14), and the zone's boundary wasn't tested."}, "notes": ["The force constants are from frozen waves at 6 distinct wavevectors, on a superlattice that is at least 14 Å across. The softest waves were calculated again with more k-points.", "The electrons are smeared by 0.15 eV, which weakens any anomaly that comes from the Fermi surface.", "The sums over the modes are given whether or not the crystal survives to each temperature, and leave out anharmonicity, thermal expansion and the electrons' part.", "The k-points can move a metal's low modes far: in our tests a denser mesh raised one by half in one metal, and made a large imaginary one real in another.", "An instability that the Fermi surface causes between the calculated wavevectors could be missed, as could a weak one to a uniform strain.", "The Debye temperature is that of a Debye spectrum with the same mean frequency, and can lie far from the usual one, which rests on the sound waves.", "The dispersion's lines are in the reciprocal axes of the conventional cell, and run from Γ up to the wave that doubles the primitive cell. A point with * is interpolated, which is least sure for the lowest branches, and can make a real mode imaginary.", "Wavevectors q are in the reciprocal axes of the conventional cell. After ≡ comes the shortest equivalent one.", "The vibrations are calculated without spin–orbit coupling, which can shift them with such heavy atoms.", "The remaining notes are on the crystal's structure and ground state.", "Nearly all the compounds of Po from which the hull is built are copies of like elements' compounds, so a missing competing phase is likelier than usual."], "caution": "Some of these results are doubtful; see the notes after them.", "values": {"has_imaginary_modes": false, "highest_frequency_cm-1": 173, "optical_frequencies_at_gamma_cm-1": [43, 47, 52, 53, 56, 57, 58, 62, 69, 77, 77, 79, 88, 90, 94, 94, 106, 115, 123, 123, 124, 128, 136, 157, 160, 162, 167], "frequencies_at_zone_boundary_cm-1": {"q = (0, 0, 1/2)": [17, 26, 35, 42, 47, 50, 51, 55, 56, 58, 63, 63, 71, 76, 77, 81, 90, 94, 94, 97, 114, 121, 121, 128, 130, 134, 157, 159, 163, 173], "q = (1, 0, 0) ≡ (0, 1, 0)": [21, 21, 34, 37, 48, 53, 56, 57, 58, 60, 61, 62, 64, 74, 84, 84, 90, 93, 103, 111, 114, 116, 124, 124, 132, 136, 155, 159, 166, 166], "q = (1/2, 1/2, 1/2)": [22, 27, 35, 38, 44, 49, 54, 56, 60, 64, 66, 69, 71, 72, 75, 83, 85, 94, 97, 100, 118, 122, 123, 133, 136, 136, 155, 158, 163, 164], "q = (1/2, 1/2, 0)": [25, 36, 37, 43, 47, 48, 52, 52, 58, 61, 62, 66, 68, 71, 75, 85, 86, 94, 95, 100, 122, 122, 126, 126, 135, 136, 155, 159, 163, 165], "q = (1, 0, 1/2) ≡ (0, 1, 1/2)": [29, 32, 37, 42, 42, 49, 51, 52, 57, 62, 65, 66, 66, 68, 77, 85, 86, 87, 103, 109, 115, 118, 126, 128, 129, 135, 157, 163, 164, 166]}, "dispersion_cm-1": {"(ζ, 0, 0)": {"ζ = 0": [0, 0, 0, 43, 47, 52, 53, 56, 57, 58, 61, 69, 77, 77, 79, 88, 90, 94, 94, 106, 115, 123, 123, 124, 128, 136, 157, 160, 162, 167], "ζ = 1/2*": [29, 33, 40, 41, 45, 48, 50, 54, 59, 61, 61, 66, 68, 72, 75, 84, 88, 91, 96, 100, 122, 122, 124, 129, 135, 135, 154, 160, 163, 165], "ζ = 1": [21, 21, 34, 37, 48, 53, 56, 57, 58, 60, 61, 62, 64, 74, 84, 84, 90, 93, 103, 111, 114, 116, 124, 124, 132, 136, 155, 159, 166, 166]}, "(0, ζ, 0)": {"ζ = 0": [0, 0, 0, 43, 47, 52, 53, 56, 57, 58, 61, 69, 77, 77, 79, 88, 90, 94, 94, 106, 115, 123, 123, 124, 128, 136, 157, 160, 162, 167], "ζ = 1/2*": [12, 15, 29, 39, 42, 53, 55, 56, 58, 61, 62, 66, 70, 76, 79, 88, 90, 93, 99, 108, 115, 119, 124, 124, 130, 136, 157, 160, 163, 166], "ζ = 1": [21, 21, 34, 37, 48, 53, 56, 57, 58, 60, 61, 62, 64, 74, 84, 84, 90, 93, 103, 111, 114, 116, 124, 124, 132, 136, 155, 159, 166, 166]}, "(0, 0, ζ)": {"ζ = 0": [0, 0, 0, 43, 47, 52, 53, 56, 57, 58, 61, 69, 77, 77, 79, 88, 90, 94, 94, 106, 115, 123, 123, 124, 128, 136, 157, 160, 162, 167], "ζ = 1/4*": [11, 17, 22, 43, 47, 47, 54, 54, 57, 62, 62, 65, 74, 77, 81, 84, 89, 93, 95, 102, 114, 121, 122, 127, 129, 135, 157, 160, 162, 170], "ζ = 1/2": [17, 26, 35, 42, 47, 50, 51, 55, 56, 58, 63, 63, 71, 76, 77, 81, 90, 94, 94, 97, 114, 121, 121, 128, 130, 134, 157, 159, 163, 173]}}, "density_of_states": {"bin_width_cm-1": 10, "percent_of_modes": [0, 2, 4, 5, 8, 11, 12, 7, 7, 7, 3, 4, 9, 7, 0, 6, 7, 0]}, "mean_frequency_cm-1": 89, "mean_frequency_by_element_cm-1": {"Th": 92, "Po": 71, "Br": 105}, "debye_temperature_of_the_mean_frequency_K": 170, "widest_gap_cm-1": 15, "branch_groups": [{"branches": 26, "range_cm-1": [0, 137], "kinetic_energy_percent": {"Po": 46, "Br": 35, "Th": 19}}, {"branches": 4, "range_cm-1": [152, 173], "kinetic_energy_percent": {"Br": 72, "Th": 26}}], "zero_point_energy_meV_per_atom": 16.5, "vibrational_free_energy_meV_per_atom": {"50 K": 14, "100 K": 5, "200 K": -29, "298 K": -75, "600 K": -261, "1000 K": -567}, "vibrational_entropy_J_per_K_mol_atoms": {"50 K": 11.2, "100 K": 24.1, "200 K": 40.0, "298 K": 49.7, "600 K": 67.0, "1000 K": 79.7}, "isochoric_heat_capacity_J_per_K_mol_atoms": {"50 K": 15.1, "100 K": 21.4, "200 K": 23.9, "298 K": 24.5, "600 K": 24.8, "1000 K": 24.9}, "isochoric_specific_heat_at_298_K_J_per_g_K": 0.151, "mean_on_site_force_constant_N_per_m": {"Th": 144, "Po": 74, "Br": 60}, "rms_displacement_along_one_axis_at_298_K_Å": {"Th": 0.123, "Po": 0.136, "Br": 0.151}, "rms_displacement_along_one_axis_at_0_K_Å": {"Th": 0.034, "Po": 0.038, "Br": 0.051}, "rms_displacement_by_axis_at_298_K_Å": {"Th": {"a": 0.115, "b": 0.115, "c": 0.135}, "Po": {"a": 0.124, "b": 0.138, "c": 0.138}, "Br": {"a": 0.149, "b": 0.157, "c": 0.138}}}, "structure": {"cell": {"a": 7.332, "b": 14.376, "c": 7.466, "beta": 114.8}, "sites": [["Th", "4g", 0, 0.1485, 0], ["Po", "4i", 0.1363, 0, 0.3763], ["Po", "4i", 0.3806, 0, 0.1359], ["Br", "8j", 0.2082, 0.216, 0.751]], "relaxed_in": "r²SCAN+rVV10", "starting_structure": "a guess, made by putting other elements into another crystal's structure, with its cell estimated from like compounds, by learned potentials and a fit to DFT's volumes"}, "ground_state": {"method": "r²SCAN+rVV10", "program": "dft", "energy_above_hull_meV_per_atom": 24, "magnetic_order": "none"}, "notes_on_the_results": {"notes": ["The zone's boundary is listed only where a wave doubles the cell. The softest mode there has 49% of its kinetic energy on Po, 31% on Th and 20% on Br, and moves the atoms mostly along b.", "It's calculated as a metal, without LO–TO splitting, so if the real crystal has a gap, the top of each band of modes may be too low.", "The remaining notes are on the crystal's structure and ground state.", "The crystal's strongest bonds, judged by their lengths, formed layers before its relaxation, and now form a three-dimensional network.", "Spin–orbit coupling takes the ground state's density of states at the Fermi level from 0.21 to 0.28 per eV per atom."]}, "run_times": {"this_property": ["r²SCAN+rVV10 single point, 98 runs: from 74 s (10 atoms, 192 k-points) to 15 min (20 atoms, 96 k-points) on 16 vCPUs, summing to 7.9 h.", "phonopy, phonon spectrum and thermal properties from given force constants (10 atoms): 2 s on 4 vCPUs (Intel Xeon).", "phonopy, phonon density of states from given force constants (10 atoms): 1 s on 4 vCPUs (Intel Xeon).", "phonopy, phonon dispersion from given force constants (10 atoms): 1 s on 4 vCPUs (Intel Xeon).", "Together these used 127 vCPU-hours."]}}